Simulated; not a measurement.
{"formula": "KY2NbO6", "space_group": "C2/m", "property": "band gap", "method": {"name": "HSE06, without phonons or spin–orbit coupling, but for the values that name the coupling", "program": "dft"}, "notes": ["HSE06's band edges were sought on its k-mesh, at points where the ground state's bands lie at or near their edges, and where its own levels pointed to a narrower gap. So a place that symmetry doesn't fix is usually taken from those bands, and is only rough.", "Coordinates of k are in the reciprocal axes of the conventional cell."], "structure": {"cell": {"a": 12.255, "b": 5.558, "c": 8.496, "beta": 105.64}, "sites": [["K", "4i", 0.1156, 0, 0.4766], ["Y", "4i", 0.1273, 0, 0.9319], ["Y", "4i", 0.4135, 0, 0.8012], ["Nb", "4i", 0.3404, 0, 0.2972], ["O", "4g", 0, 0.2494, 0], ["O", "4i", 0.3296, 0, 0.5092], ["O", "8j", 0.0475, 0.2633, 0.7129], ["O", "8j", 0.2318, 0.2385, 0.1647]], "relaxed_in": "r²SCAN", "starting_structure": "a guess, made by putting other elements into another crystal's structure, and relaxing or resizing it with learned potentials"}, "values": {"band_gap_eV": 5.35, "gap_type": "indirect, but nearly direct", "valence_top_at": "Γ", "conduction_bottom_at": "near k = (0.34, 0, −0.5)", "least_direct_gap_eV": 5.37, "least_direct_gap_at": "zone-boundary point k = (0, 0, 0.5)", "band_gap_with_spin_orbit_eV": 5.35}, "ground_state": {"method": "r²SCAN", "program": "dft", "energy_above_hull_meV_per_atom": 13, "band_gap_eV": 4.23, "magnetic_order": "none"}, "notes_on_the_results": {"notes": ["Spin–orbit coupling doesn't change the gap in r²SCAN on this structure, and so is taken not to change HSE06's."], "on_the_method": {"known_error": "In our tests on 35 oxides of early transition metals to which it gave over 4 eV, HSE06's gap was always wider than the measured one, mostly an edge of absorption, by 1.0 eV on average."}}, "run_times": {"this_property": ["HSE06 single point with band energies (20 atoms, 30 k-points, bands at 7 k-points): 22 s on 16 vCPUs (Intel Xeon).", "r²SCAN+SOC single point with band energies (20 atoms, 36 k-points, with a search for the band edges over many further k-points): 11 s on 16 vCPUs (AMD EPYC).", "Together these used 8.8 vCPU-minutes.", "Of these, the runs added for a study of the band edges with spin–orbit coupling (methods run: r²SCAN+SOC) used 2.9 vCPU-minutes.", "A calculation may also rest on runs that weren't added for it."]}}